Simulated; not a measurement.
{"film": "amorphous InGaZnO₄ of low density (5.24 g/cm³)", "defect": "an oxygen vacancy", "series": "Oxygen vacancies in amorphous InGaZnO₄ of low density (5.24 g/cm³), from site to site", "method": "Plane-wave PAW DFT in our DFT code, at the one k-point (¼, ¼, ¼) and at the film's own fixed lattice. r²SCAN found the structures, with the middle of a smooth cutoff at 330 eV in the searches and then at 540 eV. HSE06, DD-PBE0 and HISS are single points at those structures, at 510 eV. DD-PBE0 has 1/ε∞ = 0.307 of exact exchange, by the film's calculated ε∞, and HISS is a double range-separated hybrid. An even number of electrons was relaxed without spin, and then tested for a lower magnetic state in r²SCAN, but in the hybrids only at saddles with a narrow gap. \"HSE06, relaxed\" is no single point, but has each structure converged again in HSE06. At each charge DFT relaxed starting structures about the site, and for a full shell that stayed there a learned potential proposed more. The lowest form at the site was taken, which needn't be the lowest in the cell. Where hops were searched, it then settled, step by step, into any lower minimum that it reaches with its electrons kept, either over less than 0.2 eV or, if that minimum is no hop away, by a way no higher than its lowest hop. Values are for the settled form unless they say otherwise. A vacancy lies at that O site of the perfect film which is left over when all O are matched to those by the least movement, so it can move while trapped electrons stay on some of the same metals. An ionised one often settles at another site, and its main level then includes that move. Annealing, which wasn't done, would let an ionised one find lower sites and the glass close up further about it, and so raise its levels. A hop moves an O or H by over 1.5 Å to another site, or changes what an H is bonded to. It keeps any trapped electrons at every minimum and saddle on its way, and in r²SCAN has a barrier back of at least 0.15 eV. Its barrier is r²SCAN's highest saddle over the start, with no zero-point energy or correction for images. Where it has several, those within 0.1 eV of that one were tested too, and some lower ones, as where its prefactor is large. Its rate adds the waiting time over any of them that lengthens the wait by a quarter or more in some method. An untested one may still be the slowest. A rate is along that one way, and counts no time in any minimum but the start. A hop's end may fall further. A single hop may be undone, so these aren't the activation energies of diffusion. Climbing-image nudged elastic bands (NEBs) ran towards the likeliest neighbouring minima. A saddle was sought at each hump, and any that converged was relaxed down both sides, until saddles, or NEBs with no hump, joined the two ends, or a few rounds had run. The lowest hops found are given, with each sort of end in turn. Rates are from harmonic transition-state theory with quantum modes and no thermal expansion, times Skodje and Truhlar's tunnelling factor for a parabolic barrier. A prefactor is one saddle's rate divided by exp(−barrier/kT), so it includes the zero-point energy, which the barrier leaves out. Every method's rate has r²SCAN's prefactor, in which any other mode within 15 cm⁻¹ of zero counts as 15. The modes are the whole cell's, at the lower cutoff. Structures and charges are r²SCAN's. In, Ga and Zn count as bonded to O within 2.65, 2.35 and 2.5 Å, and to H within 2.45, 2.2 and 2.25. A bond to O is broken or made if it passes that by 0.15 Å on both sides. Coordinates are in Å from the O, the vacant site, the H or the middle of two H.", "film's_making": "The film is modelled by 8 cubic, periodic and stoichiometric cells of 168 atoms, with no surface and no hydrogen of their own. A learned potential cooled each from a melt, at 10 K/ps from 1,900 to 700 K, in a swollen box that it then released, which left it less dense, with wider voids. r²SCAN relaxed the cells to zero pressure, though a cube keeps a shear stress of about 1 GPa, and aged them: it put a vacancy (neutral, and +2) or a proton at each O, or a hydride beside each metal atom, relaxed, undid that and relaxed again, and kept any form that was over 0.04 eV lower with no O–O or metal–metal bond. A wider search can still find lower ones. A sputtered or ALD film isn't made so, and its structure may differ.", "known_errors": "At 34 sites r²SCAN's search was repeated with twice the effort and another seed. Of their 50 lowest barriers, 37 stayed within 0.05 eV. The rest moved by a median of 24%, and three several-fold, mostly as the defect began in another form. At the full cutoff and with opposite finite differences, 12 hops' r²SCAN prefactors moved by 0.08 of a decade (root mean square; 20%), but the harmonic approximation itself wasn't tested. Converged again in cells eight times as large, in r²SCAN at the lower cutoff, 61 barriers moved by 0.10 eV (root mean square; 12% of their mean), and most where the defect rearranges the film widely. Nine more had saddles whose filled level lay over r²SCAN's conduction edge or within 0.3 eV of it, and at least four of those ionised. Even with their electrons kept at the defect, the nine fell by 25% on average (17% in HSE06 at those structures), and two by over 75%. At the same structures, 31 r²SCAN barriers differed in VASP by 0.05 eV (root mean square; 6%). Against the RPA at the same structures, 36 barriers of defects with H were on average 12% lower in r²SCAN, and 7 to 8% in HSE06 and DD-PBE0, while HISS's scattered by 12%. For 24 of bare vacancies, the root mean square difference was 5% in HSE06 and DD-PBE0, 10% in r²SCAN and 14% in HISS. ", "lab_check": "We found no measured barrier or rate that is known to be this defect's, so these values are unchecked. Models of films' anneals and transistors' drift that were built on like calculations have missed their tests against measurements.", "cell": {"atoms": "In24 Ga24 Zn24 O96", "side_Å": 13.43, "film's_density_g/cm³": 5.24}, "site": "cell 7, site 77 (InGaZn), an O that was chosen at random, apart from its cell's others", "charges": [{"charge": "+2", "start": {"vacant_O_site_in_the_perfect_film": {"its_metals_(and_how_many_O_each_has)": "Ga at 1.83 Å (4 O), Zn at 1.98 Å (4 O), In at 2.05 Å (4 O)", "Bader_charge_e": -1.3, "electron's_potential_energy_over_the_mean_at_O_eV": 0.33}}, "search": "12 relaxations at neighbouring places, 24 NEBs and 23 saddles", "hops": [{"hop": "the vacancy moves", "saddles_on_the_way": 4, "at_the_highest": "a rearrangement on the way", "film's_change": {"furthest_move": "O by 2.94 Å", "move_over_0.5_Å": "5 O, 1 Ga, 3 In and 4 Zn", "bonds_broken": "4 In–O, 2 Ga–O and 1 Zn–O", "bonds_made": "2 In–O, 1 Ga–O and 4 Zn–O"}, "saddle": {"its_unstable_mode_moves_most": "O", "moving_O's_metals": "Ga at 1.78 Å (3 O), Zn at 2.03 Å (4 O), In at 2.53 Å (5 O)", "atoms_within_3.5_Å_of_the_moving_O_xyz": "O 0.00 0.00 0.00; Ga 1.38 -0.65 -0.91; Zn -1.28 -0.97 -1.24; In 0.67 -0.49 2.39; O 0.62 -2.18 -1.57; In -0.43 2.66 -1.10; O -1.13 0.54 2.70; O 1.77 1.20 2.17; O 2.82 0.12 -1.56; O -1.54 -0.21 -2.99; O -1.14 3.12 0.71; O -2.84 -1.91 -0.66", "imaginary_wavenumber_cm⁻¹": 98}, "end": {"metals_about_the_emptied_site": "InGaZn"}, "end_over_the_start_eV": {"r²SCAN": 0.27, "HSE06": 0.17, "DD-PBE0": 0.15, "HISS": 0.12}, "barrier_eV": {"r²SCAN": 0.72, "HSE06": 0.69, "DD-PBE0": 0.7, "HISS": 0.7}, "barrier's_range_across_methods": {"eV": 0.03, "percent_of_their_mean": 4}, "zero-point_change_eV": 0.01, "other_saddles_that_slow_it": [{"over_r²SCAN's_highest_eV": {"r²SCAN": -0.02, "HSE06": -0.01, "DD-PBE0": -0.02, "HISS": 0.01}, "imaginary_wavenumber_cm⁻¹": 43, "zero-point_change_eV": 0.0, "prefactor_THz": {"100 °C": 0.082, "250 °C": 0.082, "400 °C": 0.082}}, {"over_r²SCAN's_highest_eV": {"r²SCAN": -0.06, "HSE06": -0.09, "DD-PBE0": -0.1, "HISS": -0.1}, "imaginary_wavenumber_cm⁻¹": 47, "zero-point_change_eV": 0.01, "prefactor_THz": {"100 °C": 0.057, "250 °C": 0.061, "400 °C": 0.063}}], "rates": {"100 °C": {"prefactor_THz": 0.13, "log10_of_the_rate_per_second": {"r²SCAN": 1.0, "HSE06": 1.4, "DD-PBE0": 1.4, "HISS": 1.1}, "range_in_decades": 0.3}, "250 °C": {"prefactor_THz": 0.14, "log10_of_the_rate_per_second": {"r²SCAN": 3.8, "HSE06": 4.0, "DD-PBE0": 4.0, "HISS": 3.8}, "range_in_decades": 0.3}, "400 °C": {"prefactor_THz": 0.15, "log10_of_the_rate_per_second": {"r²SCAN": 5.3, "HSE06": 5.5, "DD-PBE0": 5.5, "HISS": 5.3}, "range_in_decades": 0.2}}, "notes": ["Its rates count the other saddles given too, while the barrier and the prefactor beside them are those of r²SCAN's highest alone. A height over it is from single points at both saddles, as the search left them, with spin tested only at a narrow gap."]}, {"hop": "the vacancy moves", "saddles_on_the_way": 2, "film's_change": {"furthest_move": "O by 3.38 Å", "move_over_0.5_Å": "2 O, 1 Ga, 2 Zn and 1 In", "bonds_broken": "4 In–O, 1 Ga–O and 3 Zn–O", "bonds_made": "2 In–O, 1 Ga–O and 4 Zn–O"}, "saddle": {"its_unstable_mode_moves_most": "O", "moving_O's_metals": "Ga at 1.86 Å (4 O), Zn at 2.07 Å (4 O), In at 2.49 Å (6 O)", "atoms_within_3.5_Å_of_the_moving_O_xyz": "O 0.00 0.00 0.00; Ga 0.44 -1.48 -1.03; Zn 2.00 0.50 0.06; In -0.14 -1.50 1.98; In -1.08 1.97 -1.46; O 1.89 -0.61 -1.88; O 0.27 -2.70 0.34; O 1.71 2.23 -0.70; O -1.51 0.15 2.48; Zn -1.72 1.97 1.93; O -2.08 2.56 0.16; O 3.27 -0.65 0.86; O -0.44 -2.70 -2.14; Zn 1.90 1.34 -2.58", "imaginary_wavenumber_cm⁻¹": 121}, "end": {"metals_about_the_emptied_site": "In2Zn"}, "end_over_the_start_eV": {"r²SCAN": -0.04, "HSE06": -0.13, "DD-PBE0": -0.15, "HISS": -0.2}, "barrier_eV": {"r²SCAN": 0.9, "HSE06": 0.93, "DD-PBE0": 0.95, "HISS": 1.01}, "barrier's_range_across_methods": {"eV": 0.11, "percent_of_their_mean": 11}, "zero-point_change_eV": 0.01, "rates": {"100 °C": {"prefactor_THz": 0.22, "log10_of_the_rate_per_second": {"r²SCAN": -0.8, "HSE06": -1.1, "DD-PBE0": -1.5, "HISS": -2.3}, "range_in_decades": 1.4}, "250 °C": {"prefactor_THz": 0.24, "log10_of_the_rate_per_second": {"r²SCAN": 2.7, "HSE06": 2.5, "DD-PBE0": 2.2, "HISS": 1.7}, "range_in_decades": 1.0}, "400 °C": {"prefactor_THz": 0.24, "log10_of_the_rate_per_second": {"r²SCAN": 4.6, "HSE06": 4.5, "DD-PBE0": 4.3, "HISS": 3.8}, "range_in_decades": 0.8}}}, {"hop": "the vacancy moves", "saddles_on_the_way": 2, "film's_change": {"furthest_move": "O by 3.78 Å", "move_over_0.5_Å": "7 O, 1 Ga, 4 In and 3 Zn", "bonds_broken": "6 In–O, 2 Ga–O and 4 Zn–O", "bonds_made": "2 In–O, 2 Ga–O and 2 Zn–O"}, "saddle": {"its_unstable_mode_moves_most": "O", "moving_O's_metals": "Zn at 1.94 Å (4 O), In at 2.08 Å (5 O)", "atoms_within_3.5_Å_of_the_moving_O_xyz": "O 0.00 0.00 0.00; Zn 1.01 -0.25 -1.63; In -1.84 0.63 -0.75; O 1.36 -2.17 -1.02; In -0.67 2.34 1.38; O -0.84 0.44 -2.64; Ga 0.08 -2.87 -0.04; O -2.60 0.99 1.14; O 0.56 -1.05 2.85; O -1.13 2.80 -0.71; Zn 2.36 -0.84 2.43", "imaginary_wavenumber_cm⁻¹": 156}, "end": {"metals_about_the_emptied_site": "In2Zn2"}, "end_over_the_start_eV": {"r²SCAN": -0.78, "HSE06": -1.16, "DD-PBE0": -1.31, "HISS": -1.6}, "barrier_eV": {"r²SCAN": 1.3, "HSE06": 1.15, "DD-PBE0": 1.1, "HISS": 1.02}, "barrier's_range_across_methods": {"eV": 0.29, "percent_of_their_mean": 25}, "zero-point_change_eV": 0.09, "rates": {"100 °C": {"prefactor_THz": 0.0068, "log10_of_the_rate_per_second": {"r²SCAN": -7.8, "HSE06": -5.6, "DD-PBE0": -5.0, "HISS": -3.9}, "range_in_decades": 3.9}, "250 °C": {"prefactor_THz": 0.01, "log10_of_the_rate_per_second": {"r²SCAN": -2.5, "HSE06": -1.0, "DD-PBE0": -0.6, "HISS": 0.2}, "range_in_decades": 2.7}, "400 °C": {"prefactor_THz": 0.012, "log10_of_the_rate_per_second": {"r²SCAN": 0.3, "HSE06": 1.5, "DD-PBE0": 1.8, "HISS": 2.5}, "range_in_decades": 2.1}}}], "notes": ["At the start, relaxing in HSE06 led to another structure, with a move of 0.5 Å, so that has no value."]}, {"charge": "0", "start": {"vacant_O_site_in_the_perfect_film": {"its_metals_(and_how_many_O_each_has)": "Ga at 1.83 Å (4 O), Zn at 1.98 Å (4 O), In at 2.05 Å (4 O)", "Bader_charge_e": -1.3, "electron's_potential_energy_over_the_mean_at_O_eV": 0.33}, "trapped_electrons": {"in_a_bond_whose_level_is_mixed_with_r²SCAN's_highest_valence_state,_or_lies_under_it": "In with 3 O (and gains 0.61 e), Ga with 3 O (and gains 0.56 e)", "closest_of_those_metals": "In–Ga at 2.67 Å, against 3.57 in the perfect film"}}, "search": "13 relaxations at neighbouring places, 23 NEBs and 25 saddles", "ionising": "It can give electrons to the conduction band. In r²SCAN the lowest such way found has its top 1.46 eV over the start. That is only an upper bound, and has no rate, since the band lies well over its true edge at this k-point. That way is lower than any hop that was found at this charge, so in r²SCAN it would probably ionise first.", "hops": [{"hop": "the vacancy moves", "saddles_on_the_way": 1, "film's_change": {"furthest_move": "O by 2.75 Å", "move_over_0.5_Å": "1 O, 2 Zn, 1 In and 1 Ga", "bonds_broken": "1 In–O and 1 Zn–O", "bonds_made": "2 In–O and 3 Zn–O"}, "saddle": {"its_unstable_mode_moves_most": "O", "moving_O's_metals": "Ga at 1.79 Å (3 O), Zn at 2.16 Å (4 O), In at 2.22 Å (5 O)", "atoms_within_3.5_Å_of_the_moving_O_xyz": "O 0.00 0.00 0.00; Ga 1.38 -0.39 -1.07; Zn -1.26 -0.68 -1.62; In 0.65 -0.18 2.12; In -0.57 2.31 -1.25; O 0.57 -1.82 -1.92; O -1.12 0.96 2.49; O 1.77 1.51 1.91; O 2.76 0.43 -1.81; O -2.86 -1.56 -1.01", "imaginary_wavenumber_cm⁻¹": 170}, "end": {"trapped_electrons": {"of_the_highest_filled_level": "Ga with 3 O has 22% (and gains 0.68 e), In with 4 O has 16% (and gains 0.45 e)", "closest_of_those_metals": "Ga–In at 2.68 Å, against 3.28 in the perfect film"}, "metals_about_the_emptied_site": "InGaZn"}, "end_over_the_start_eV": {"r²SCAN": -0.06, "HSE06": -0.01, "DD-PBE0": 0.0, "HISS": 0.05, "HSE06, relaxed": -0.01}, "barrier_eV": {"r²SCAN": 1.57, "HSE06": 1.83, "DD-PBE0": 2.06, "HISS": 2.37, "HSE06, relaxed": 1.85}, "barrier's_range_across_methods": {"eV": 0.8, "percent_of_their_mean": 41}, "zero-point_change_eV": -0.07, "rates": {"100 °C": {"prefactor_THz": 240.0, "log10_of_the_rate_per_second": {"DD-PBE0": -13.5, "HISS": -17.6, "HSE06, relaxed": -10.6}, "range_in_decades": 7.0}, "250 °C": {"prefactor_THz": 190.0, "log10_of_the_rate_per_second": {"DD-PBE0": -5.6, "HISS": -8.6, "HSE06, relaxed": -3.5}, "range_in_decades": 5.0}, "400 °C": {"prefactor_THz": 170.0, "log10_of_the_rate_per_second": {"DD-PBE0": -1.2, "HISS": -3.5, "HSE06, relaxed": 0.4}, "range_in_decades": 3.9}}, "notes": ["At the saddle, in r²SCAN and HSE06, the highest filled level lies over the conduction edge or within 0.3 eV of it, so in a larger cell the band may take its electrons."]}]}], "note_on_the_runs": "A run of rough relaxations has up to four, with the time of all and the steps of the longest.", "run_times": ["rough r²SCAN relaxations of a search, in our DFT code, 7 runs (167 atoms): 55 to 494 s each on 8 vCPUs (AMD EPYC).", "rough r²SCAN bands, with their saddles and descents, in our DFT code, 47 runs (167 atoms): 154 to 2,031 s each on 8 vCPUs (AMD EPYC).", "r²SCAN saddle search and single point, in our DFT code, 5 runs (167 atoms): 331 to 661 s each on 8 vCPUs (AMD EPYC).", "single points in HSE06, DD-PBE0, HISS, with the search for lower states, in our DFT code, 8 runs (167 atoms): 39 to 97 s each on one H200.", "HSE06 saddle search and single point, in our DFT code, 4 runs (167 atoms): 30 to 38 s each on one H200.", "r²SCAN relaxation and single point, in our DFT code, 4 runs (167 atoms): 248 to 354 s each on 8 vCPUs (AMD EPYC).", "HSE06 relaxation and single point, in our DFT code, 4 runs (167 atoms): 21 to 45 s each on one H200.", "the whole cell's rough r²SCAN force constants, by finite differences, in our DFT code, 6 runs (167 atoms): 162 to 181 s each on one H200.", "the whole cell's rough r²SCAN force constants, by finite differences, in our DFT code, 2 runs (167 atoms): 200 to 214 s each on one H100.", "single points in r²SCAN, HSE06, DD-PBE0, HISS, with the search for lower states, in our DFT code, 3 runs (167 atoms): 45 to 79 s each on one H100."]}